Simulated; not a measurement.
{"formula": "RaHgF4", "space_group": "C2/c", "property": "orbital make-up of the electronic states", "method": {"name": "r²SCAN, with Löwdin's projections of the states", "program": "our DFT code", "known_error": "In our tests on 61 crystals, our DFT code and VASP agreed within 0.05 eV on a centre and 1 point on a share nine times in ten, but another choice of orbitals often changes a share by 10 to 60% of itself, and typically moves a centre by 0.1 eV, or by 0.3 for an early metal's d and 0.7 for a metal's p."}, "notes": ["Our DFT code projects the states on free atoms' orbitals, made orthogonal by Löwdin's method, and our own script averages over energy, so counts and shares are approximate.", "A shell's centre is the mean energy of the middle 80% of its filled states, over all its element's atoms, and its marks are the means around their 10% and 90% points. Its count includes its share of the bonds, so a formally empty shell has one too.", "What a shell has below the lowest energy that is counted, as in the 2s bands of N, O and F, is left out, so its count can be short.", "Energies are from the valence-band top, and states are counted down to −12 eV, or −17 for Hg 5d. A shell may have gaps between its marks, so its centre is a mean and needn't be a level. Weight in a distant band can pull a mark far out, and the centre too.", "The shares of the highest filled and the lowest empty state are means over any states that are degenerate with them. Those within 0.3 eV can differ, since a flatter band nearby can outweigh that state.", "The empty d shell of Ra is projected on for the shares, and not for the counts.", "The d shell of Ra is wide enough to take in part of the neighbours' states, so its weight in the filled states can be too high.", "These states are calculated without spin–orbit coupling, which would split Hg 5d.", "The remaining notes are on the crystal's structure and ground state.", "Nearly all the compounds of Ra from which the hull is built are copies of like elements' compounds, so a missing competing phase is likelier than usual.", "The gap of a halide in r²SCAN is typically 25 to 35% too narrow, by our tests.", "With spin–orbit coupling a gap in r²SCAN is usually too narrow, so it needn't be nearer the real one than the gap without."], "caution": "Some of these results are doubtful; see the notes after them.", "structure": {"cell": {"a": 12.828, "b": 6.213, "c": 6.31, "beta": 114.18}, "sites": [["Ra", "4e", 0, 0.2289, 0.25], ["Hg", "4c", 0.25, 0.25, 0], ["F", "8f", 0.1088, 0.4211, -0.0004], ["F", "8f", 0.1473, 0.0336, 0.6481]], "relaxed_in": "r²SCAN", "starting_structure": "a guess, made by putting other elements into another crystal's structure, with its cell estimated from like compounds, by learned potentials and a fit to DFT's volumes"}, "values": {"filled_shells": {"Hg 5d": {"electrons_per_atom": 9.9, "centre_eV": -3.94, "lower_mark_eV": -5.1, "upper_mark_eV": -1.2}, "F 2p": {"electrons_per_atom": 5.8, "centre_eV": -2.06, "lower_mark_eV": -4.2, "upper_mark_eV": -0.9}}, "shares_within_0.3_eV_of_the_valence_band_top_percent": {"F 2p": 65, "Hg 5d": 30, "Ra 6d": 1, "the rest": 4}, "shares_within_0.3_eV_of_the_conduction_band_bottom_percent": {"F 2p": 17, "Hg 5d": 4, "the rest": 78}, "shares_of_the_highest_filled_state_percent": {"F 2p": 64, "Hg 5d": 32, "Ra 6d": 1, "the rest": 3}, "shares_of_the_lowest_empty_state_percent": {"F 2p": 15, "Hg 5d": 5, "the rest": 80}}, "ground_state": {"method": "r²SCAN", "program": "our DFT code", "energy_above_hull_meV_per_atom": 24, "magnetic_order": "none"}, "notes_on_the_results": {"notes": ["The rest of the states lies in shells that aren't named, such as most elements' outer s, or in no orbital, as between the atoms. At the conduction-band bottom it is so large that the named shells are a poor description. Most metals' empty p shells aren't projected on, so their neighbours' counts and shares take in part of that weight.", "The remaining notes are on the crystal's structure and ground state.", "The crystal's relaxation moved far from the starting structure.", "Another structure of this formula, one built by analogy with a form of BaZnF₄, in space group Cmc2_1, lies 16 meV per atom below the crystal."]}, "run_times": {"this_property": ["Our DFT code, r²SCAN single point with density of states, 2 runs (12 atoms, 5×5×5 k-mesh, 10×10×10 k-mesh for the density of states): 54 to 89 s each on 16 vCPUs (Intel Xeon).", "Of these, the runs added for the analysis of the shells (methods run: r²SCAN) used 24 vCPU-minutes.", "Of these, the runs added for the analysis of the band edges (methods run: r²SCAN) used 14 vCPU-minutes.", "A calculation may also rest on runs that weren't added for it."]}}